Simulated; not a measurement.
{"series": "added HBr, on bare anatase TiO₂(101)", "what_changes": "the coverage", "about": "These values are gathered from the members' own records, and the series may have further members that aren't given here. A pair of members is compared in the methods that have both. The methods disagree on it if two put it in opposite orders, each by more than any stated margin, and it's otherwise too close to tell if one is within that margin. Signs are counted likewise. A percentage is null where the mean size is within the margin. Agreement between methods doesn't show that they're right.", "quantities": [{"quantity": "the mean energy of HBr(g) → HBr(surface, split or whole), in eV", "methods_and_checks": ["r²SCAN+rVV10, on the lowest structures that a search on learned potentials and DFT's relaxations found. A mean or a change counts from the starting surface. RPBE, rev-vdW-DF2 and HSE06 are single points on the r²SCAN+rVV10 structures and lattice, and of those only rev-vdW-DF2 has dispersion. The cell keeps the untreated lattice, so a modified layer can be strained. Energies have no zero-point, thermal or spin–orbit terms, and none is a barrier. These values haven't been checked against measurements."], "members": [{"member": "0.9 per nm², or 1/6 for each (1×1) cell of the unreconstructed face", "note": "The added atoms lie on the surface, and break none of its back bonds. Still whole: 0 of the 1 HBr.", "r²SCAN+rVV10": -1.14, "RPBE": -0.43, "rev-vdW-DF2": -0.94, "HSE06": -0.84}, {"member": "1.7 per nm², or 1/3 for each (1×1) cell of the unreconstructed face", "note": "The added atoms lie on the surface, and break none of its back bonds. Still whole: 0 of the 2 HBr.", "r²SCAN+rVV10": -1.26, "RPBE": -0.49, "rev-vdW-DF2": -1.04, "HSE06": -0.97}, {"member": "2.6 per nm², or 1/2 for each (1×1) cell of the unreconstructed face", "note": "The added atoms lie on the surface, and break none of its back bonds. Still whole: 0 of the 3 HBr.", "r²SCAN+rVV10": -1.28, "RPBE": -0.48, "rev-vdW-DF2": -1.06, "HSE06": -0.97}, {"member": "3.4 per nm², or 2/3 for each (1×1) cell of the unreconstructed face", "note": "The added atoms lie on the surface, and break none of its back bonds. Still whole: 0 of the 4 HBr.", "r²SCAN+rVV10": -1.29, "RPBE": -0.48, "rev-vdW-DF2": -1.08, "HSE06": -0.97}, {"member": "5.2 per nm², or 1 for each (1×1) cell of the unreconstructed face", "note": "The added atoms lie on the surface, and break none of its back bonds. Still whole: 0 of the 6 HBr.", "r²SCAN+rVV10": -1.35, "RPBE": -0.49, "rev-vdW-DF2": -1.13, "HSE06": -1.0}, {"member": "7.8 per nm², or 3/2 for each (1×1) cell of the unreconstructed face", "note": "Back bonds broken in the cell: 2. Added atoms that lie beneath a neighbour, other than H on N, O or a halogen: 0. Still whole: 2 of the 9 HBr. Formed, and still on the surface: 1 H₂O.", "r²SCAN+rVV10": -0.99, "RPBE": -0.27, "rev-vdW-DF2": -0.84, "HSE06": -0.67}], "agreement": {"margin": 0.03, "all methods": {"on_each_member's_sign": {"agree": 6, "disagree": 0}, "on_each_pair's_order": {"agree": 9, "disagree": 0, "too_close_to_tell": 6}}, "RPBE against r²SCAN+rVV10": {"on_each_member's_sign": {"agree": 6, "disagree": 0}, "on_each_pair's_order": {"agree": 9, "disagree": 0, "too_close_to_tell": 6}, "mean_difference": 0.778, "mean_absolute_difference_as_percent_of_the_mean_size": 63.9, "mean_absolute_difference_in_changes_between_members_as_percent_of_their_mean_size": 46.3}, "rev-vdW-DF2 against r²SCAN+rVV10": {"on_each_member's_sign": {"agree": 6, "disagree": 0}, "on_each_pair's_order": {"agree": 12, "disagree": 0, "too_close_to_tell": 3}, "mean_difference": 0.203, "mean_absolute_difference_as_percent_of_the_mean_size": 16.7, "mean_absolute_difference_in_changes_between_members_as_percent_of_their_mean_size": 18.5}, "HSE06 against r²SCAN+rVV10": {"on_each_member's_sign": {"agree": 6, "disagree": 0}, "on_each_pair's_order": {"agree": 9, "disagree": 0, "too_close_to_tell": 6}, "mean_difference": 0.315, "mean_absolute_difference_as_percent_of_the_mean_size": 25.9, "mean_absolute_difference_in_changes_between_members_as_percent_of_their_mean_size": 16.3}}}, {"quantity": "the rise of the vacuum level over the slab's inside, in eV", "methods_and_checks": [{"for": ["0.9 per nm², or 1/6 for each (1×1) cell of the unreconstructed face", "1.7 per nm², or 1/3 for each (1×1) cell of the unreconstructed face", "2.6 per nm², or 1/2 for each (1×1) cell of the unreconstructed face", "3.4 per nm², or 2/3 for each (1×1) cell of the unreconstructed face", "5.2 per nm², or 1 for each (1×1) cell of the unreconstructed face"], "about": "r²SCAN+rVV10, on the lowest structures that a search on learned potentials and DFT's relaxations found. A mean or a change counts from the starting surface. RPBE, rev-vdW-DF2 and HSE06 are single points on the r²SCAN+rVV10 structures and lattice, and of those only rev-vdW-DF2 has dispersion. The cell keeps the untreated lattice, so a modified layer can be strained. Energies have no zero-point, thermal or spin–orbit terms, and none is a barrier. These values haven't been checked against measurements."}, {"for": ["7.8 per nm², or 3/2 for each (1×1) cell of the unreconstructed face"], "about": "r²SCAN+rVV10, on the lowest structures that a search on learned potentials and DFT's relaxations found. A mean or a change counts from the starting surface. RPBE, rev-vdW-DF2 and HSE06 are single points on the r²SCAN+rVV10 structures and lattice, and of those only rev-vdW-DF2 has dispersion. The cell keeps the untreated lattice, so a modified layer can be strained. Energies have no zero-point, thermal or spin–orbit terms, and none is a barrier. These values haven't been checked against measurements. A rebuilt layer's shift of levels depends on the structure that its search ended in, which all the methods share. In 76 such layers a second search moved it by a mean 22% (0.24 eV) in r²SCAN+rVV10, and by up to 2 eV, with a change of sign. It moved 78 plain overlayers' shifts by a mean 4%, and seven of those by 0.05 to 0.5 eV."}], "members": [{"member": "0.9 per nm², or 1/6 for each (1×1) cell of the unreconstructed face", "r²SCAN+rVV10": 0.35, "RPBE": 0.35, "rev-vdW-DF2": 0.3, "HSE06": 0.38}, {"member": "1.7 per nm², or 1/3 for each (1×1) cell of the unreconstructed face", "r²SCAN+rVV10": 0.58, "RPBE": 0.58, "rev-vdW-DF2": 0.5, "HSE06": 0.62}, {"member": "2.6 per nm², or 1/2 for each (1×1) cell of the unreconstructed face", "r²SCAN+rVV10": 0.65, "RPBE": 0.64, "rev-vdW-DF2": 0.53, "HSE06": 0.7}, {"member": "3.4 per nm², or 2/3 for each (1×1) cell of the unreconstructed face", "r²SCAN+rVV10": 0.75, "RPBE": 0.74, "rev-vdW-DF2": 0.61, "HSE06": 0.82}, {"member": "5.2 per nm², or 1 for each (1×1) cell of the unreconstructed face", "r²SCAN+rVV10": 0.84, "RPBE": 0.81, "rev-vdW-DF2": 0.66, "HSE06": 0.93}, {"member": "7.8 per nm², or 3/2 for each (1×1) cell of the unreconstructed face", "r²SCAN+rVV10": 1.02, "RPBE": 0.97, "rev-vdW-DF2": 0.8, "HSE06": 1.13}], "agreement": {"margin": 0.03, "all methods": {"on_each_member's_sign": {"agree": 6, "disagree": 0}, "on_each_pair's_order": {"agree": 14, "disagree": 0, "too_close_to_tell": 1}}, "RPBE against r²SCAN+rVV10": {"on_each_member's_sign": {"agree": 6, "disagree": 0}, "on_each_pair's_order": {"agree": 15, "disagree": 0}, "mean_difference": -0.0167, "mean_absolute_difference_as_percent_of_the_mean_size": 2.4, "mean_absolute_difference_in_changes_between_members_as_percent_of_their_mean_size": 8.0}, "rev-vdW-DF2 against r²SCAN+rVV10": {"on_each_member's_sign": {"agree": 6, "disagree": 0}, "on_each_pair's_order": {"agree": 14, "disagree": 0, "too_close_to_tell": 1}, "mean_difference": -0.132, "mean_absolute_difference_as_percent_of_the_mean_size": 18.9, "mean_absolute_difference_in_changes_between_members_as_percent_of_their_mean_size": 27.7}, "HSE06 against r²SCAN+rVV10": {"on_each_member's_sign": {"agree": 6, "disagree": 0}, "on_each_pair's_order": {"agree": 15, "disagree": 0}, "mean_difference": 0.065, "mean_absolute_difference_as_percent_of_the_mean_size": 9.3, "mean_absolute_difference_in_changes_between_members_as_percent_of_their_mean_size": 13.5}}}, {"quantity": "the energy to take off H₂O(g), in eV", "methods_and_checks": ["r²SCAN+rVV10. Each value is one local removal from the lowest structure that a search found, with ligands from within 5 Å. What stays behind was only relaxed, so a value is an upper bound, and can jump by several eV between members with the atom that was within reach and how well its hole heals. All the methods share those structures, so their agreement doesn't make such a jump a trend in etching. None has been checked against a measurement. RPBE, rev-vdW-DF2 and HSE06 are single points on the r²SCAN+rVV10 structures and lattice, and of those only rev-vdW-DF2 has dispersion. The cell keeps the untreated lattice, so a modified layer can be strained. Energies have no zero-point, thermal or spin–orbit terms, and none is a barrier."], "members": [{"member": "1.7 per nm², or 1/3 for each (1×1) cell of the unreconstructed face", "note": "Bonds cut: 3 Ti–O and 2 O–H. It had none of its 2 ligands, and took 2 from other atoms. With the rest in its lowest known form it would be 1.43 eV in r²SCAN+rVV10.", "r²SCAN+rVV10": 2.29, "RPBE": 1.21, "rev-vdW-DF2": 1.95, "HSE06": 2.03}, {"member": "2.6 per nm², or 1/2 for each (1×1) cell of the unreconstructed face", "note": "Bonds cut: 2 Ti–O and 1 O–H. It had 1 of its 2 ligands, and took 1 from other atoms.", "r²SCAN+rVV10": 1.45, "RPBE": 0.6, "rev-vdW-DF2": 1.21, "HSE06": 1.2}, {"member": "3.4 per nm², or 2/3 for each (1×1) cell of the unreconstructed face", "note": "Bonds cut: 2 Ti–O and 1 O–H. It had 1 of its 2 ligands, and took 1 from other atoms.", "r²SCAN+rVV10": 1.53, "RPBE": 0.68, "rev-vdW-DF2": 1.27, "HSE06": 1.28}, {"member": "5.2 per nm², or 1 for each (1×1) cell of the unreconstructed face", "note": "Bonds cut: 2 Ti–O and 1 O–H. It had 1 of its 2 ligands, and took 1 from other atoms.", "r²SCAN+rVV10": 1.7, "RPBE": 0.78, "rev-vdW-DF2": 1.42, "HSE06": 1.4}, {"member": "7.8 per nm², or 3/2 for each (1×1) cell of the unreconstructed face", "note": "Bonds cut: 2 Ti–O and 1 Br–H. It had 1 of its 2 ligands, and took 1 from other atoms.", "r²SCAN+rVV10": 0.76, "RPBE": 0.53, "rev-vdW-DF2": 0.67, "HSE06": 0.68}], "agreement": {"margin": 0.03, "all methods": {"on_each_member's_sign": {"agree": 5, "disagree": 0}, "on_each_pair's_order": {"agree": 10, "disagree": 0}}, "RPBE against r²SCAN+rVV10": {"on_each_member's_sign": {"agree": 5, "disagree": 0}, "on_each_pair's_order": {"agree": 10, "disagree": 0}, "mean_difference": -0.786, "mean_absolute_difference_as_percent_of_the_mean_size": 50.8, "mean_absolute_difference_in_changes_between_members_as_percent_of_their_mean_size": 53.5}, "rev-vdW-DF2 against r²SCAN+rVV10": {"on_each_member's_sign": {"agree": 5, "disagree": 0}, "on_each_pair's_order": {"agree": 10, "disagree": 0}, "mean_difference": -0.242, "mean_absolute_difference_as_percent_of_the_mean_size": 15.7, "mean_absolute_difference_in_changes_between_members_as_percent_of_their_mean_size": 16.3}, "HSE06 against r²SCAN+rVV10": {"on_each_member's_sign": {"agree": 5, "disagree": 0}, "on_each_pair's_order": {"agree": 10, "disagree": 0}, "mean_difference": -0.228, "mean_absolute_difference_as_percent_of_the_mean_size": 14.7, "mean_absolute_difference_in_changes_between_members_as_percent_of_their_mean_size": 13.6}}}]}